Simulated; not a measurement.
{"formula": "ZrNiC", "space_group": "P-62m", "property": "plasma frequency and Fermi velocity", "method": {"name": "r²SCAN", "program": "The DFT code and BoltzTraP2 26.3.1", "known_error": "In our tests on 28 metals, its plasma frequencies missed the measured ones by 13% in the median and were mostly too high, most of all in the magnets Fe and FeSn, at 1.7 and 2.6 times the measured."}, "notes": ["BoltzTraP2 interpolated the bands from 176 irreducible k-points. The sums over the Fermi surface are at 300 K, without spin–orbit coupling. The plasma frequency is Drude's, unscreened. All electrons are taken to have one mean free path λ, which isn't calculated. Correlations that make electrons heavier are left out."], "structure": {"cell": {"a": 5.966, "c": 3.336}, "sites": [["Zr", "3f", 0.4017, 0, 0], ["Ni", "3g", 0.7496, 0, 0.5], ["C", "1a", 0, 0, 0], ["C", "2d", "1/3", "2/3", 0.5]], "relaxed_in": "r²SCAN", "starting_structure": "a guess, made by putting other elements into a known structure and scaling its cell"}, "values": {"plasma_frequency_eV": 1.71, "rms_fermi_velocity_1e5_m_per_s": 2.65, "resistivity_times_mean_free_path_1e-16_ohm_m2": 51.8, "lowest_plasma_frequency_eV": 1.38, "highest_plasma_frequency_eV": 2.23, "resistivity_times_mean_free_path_along_best_axis_1e-16_ohm_m2": 36.7, "resistivity_times_mean_free_path_along_worst_axis_1e-16_ohm_m2": 65.2}, "ground_state": {"method": "r²SCAN", "program": "dft", "energy_above_hull_meV_per_atom": 327, "magnetic_order": "none"}, "notes_on_the_results": {"notes": ["The plasma frequency is 1.38 eV in the ab plane and 2.23 along c, with a root mean square of 1.71. On their own k-mesh, these sums have 0.18 states per eV and atom at the Fermi level.", "The resistivity times λ is 65.2 × 10⁻¹⁶ Ω m² in the ab plane and 36.7 along c, with a harmonic mean of 51.8."]}, "run_times": {"this_property": ["r²SCAN single point with band energies, 2 runs (9 atoms, 588 k-points): 16 s (bands at 80 k-points) and 23 s (bands at 176 k-points) on 4 vCPUs (AMD EPYC).", "r²SCAN single point with band energies (9 atoms, 588 k-points, bands at 320 k-points): 15 s on 16 vCPUs (AMD EPYC).", "BoltzTraP2, band interpolation and Boltzmann transport, 2 runs (9 atoms, 6 bands): 6 s (80 irreducible k-points) and 6 s (176 irreducible k-points) on 4 vCPUs (AMD EPYC).", "Together these used 7.4 vCPU-minutes."]}}